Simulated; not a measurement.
{"material": "Pm-3m Sc₃InN(110) on Pbca ZnAs(010)", "family": "metals on semiconductors and insulators", "design": {"substrate": "ZnAs", "film": "Sc3InN", "fit": 1}, "method": "One abrupt interface between two stoichiometric slabs in vacuum, at 0 K, with the film strained to the substrate. Indices are on the axes of each space group's standard setting. Each crystal was relaxed beforehand in r²SCAN+rVV10 in VASP. The learned potential PET-MAD ranked its faces and endings, and with D3 chose the arrangement, and but for magnetic metals and some other magnets set the film's thinning and inner displacements and each slab's far face, which DFT holds as they are. r²SCAN+rVV10 in our DFT code (PAW, 480 eV, dipole correction) relaxed up to 6 Å on each side of the interface, and the same atoms of each slab alone, for up to three pairs of endings. The values are those of the pair with the highest work of separation less the cost of its two cuts, which is the potential's less what the bare slabs gain in DFT. Band edges are those of the unstrained bulk crystals in HSE06, plus any spin–orbit shift, lined up by the atoms' potentials in each slab's middle, and followed to the interface along any field there. The spin–orbit shifts of ZnAs are from r²SCAN in VASP.", "check_against_measurements": {"summary": "The barriers were compared with published measurements on 249 pairs, whatever face was measured and with a pair's two barriers related by its measured gap, and were 0.45 eV off for electrons and 0.53 for holes (root mean square), with the largest misses on wide gaps. Their differences between two substrates under one metal beat predicting none, though for electrons only narrowly without the gaps of over 5 eV, but those between two metals on one substrate didn't: they were 0.44 eV off against 0.38, though 70% of those measured at 0.2 eV or more had the right sign. The works were compared with those of 62 pairs, mostly from liquid drops on ceramics or glass and then raised by 28% (the median by which the solid metals' calculated surface energies exceed their liquids' measured surface tensions), and were 0.76 J/m² too high on average, most of all on nitrides, SiC and diamond, and their differences were worse than predicting none (1.04 against 0.54 J/m²). The dipole is unchecked. Where two metals' barriers were calculated to differ by 0.65 eV or more, the measured difference was typically a third of that, so a ranking of metals is the calculation's, and may not hold in real contacts. The 25 electron barriers that were calculated at 0.6 eV or less, with 1.5 eV or more for holes, were 0.5 eV too low on average. About a fifth of the library was added after this comparison: most of its magnets, ordered alloys and semimetals, every crystal of over 24 atoms, and those with Pr, Nd or a noble gas. Eleven electron barriers with those metals, seven of them Cr's, were then 0.77 eV off, or 0.43 without Cr on BN, which was 2.2 eV too low. Three more were stopped unfinished.", "properties": {"electron barrier": {"bar": "missed, with an error in a change of substrate of 0.63 eV, against a bar of 0.40 and 1.31 for predicting no change", "least_change_taken_as_resolved": "0.65 eV"}, "hole barrier": {"bar": "missed, with an error in a change of substrate of 0.80 eV, against a bar of 0.40 and 1.71 for predicting no change", "least_change_taken_as_resolved": "0.8 eV"}}, "failed": {"a barrier's change between two metals on one substrate": "an error of 0.44 eV, against a bar of 0.40 and 0.38 for predicting no change", "work of separation": "an error in a change of 1.04 J/m², against a bar of 0.45 and 0.54 for predicting no change"}}, "known_limit": "Against measurements of liquid metals on crystals with a gap, this method's works of separation did worse than predicting no change. They are those of ideal, clean faces, and can be many times the measured ones, above all on diamond, SiC and nitrides.", "warnings": ["Nothing tests how far the two crystals would react in time, or whether this interface could be grown. Other faces, endings or oxygen contents can give very different values."], "caution": "Some of these results are doubtful; see the notes after them.", "substrate": {"formula": "ZnAs", "space_group": "Pbca", "lattice_lengths_A": [5.661, 7.215, 7.531], "face": "(010)", "cells_in_the_ending": 1, "outer_planes_before_relaxing": "Zn₂, As₂ at 0.3 Å, As₂ at 1.4 Å, Zn₂ at 1.7 Å", "on_the_relaxed_bare_face": "each element's outermost atom lies at a depth of 0.0 Å for As and 0.7 Å for Zn", "hse06_gap_eV": 0.91, "r2scan_rvv10_gap_without_spin_orbit_coupling_eV": 0.78, "spin_orbit_coupling_included": true, "bare_ionisation_energy_eV": 4.87, "bare_electron_affinity_eV": 3.96}, "film": {"formula": "Sc3InN", "space_group": "Pm-3m", "lattice_lengths_A": [4.453, 4.453, 4.453], "face": "(110)", "cells_in_the_ending": 1, "outer_planes_before_relaxing": "Sc, ScInN at 1.6 Å (the cut goes through a plane of Sc₂, and leaves it partly filled, with Sc)", "on_the_relaxed_bare_face": "each element's outermost atom lies at a depth of 0.0 Å for Sc, 1.3 Å for N and 1.4 Å for In", "note": "The lattice lengths are the unstrained crystal's, and the bare levels the strained film's.", "bare_work_function_eV": 2.83}, "fit": "3 cells of Sc₃InN(110) on 2 of ZnAs(010), with [1-11] along [001], in 85.3 Å² and 172 atoms; the film is strained by +3.8% and −2.4% in the plane and −0.2% along its normal", "values": {"electron_barrier_eV": 0.27, "hole_barrier_eV": 0.64, "work_of_separation_J_per_m2": 1.9, "shortest_distance_across_A": 2.11, "interface_dipole_eV": -1.4}, "standard_errors": {}, "definitions": {"electron_barrier_eV": "The substrate's conduction edge less the Fermi level.", "hole_barrier_eV": "The Fermi level less the substrate's valence edge.", "work_of_separation_J_per_m2": "The energy to part the interface into two relaxed slabs, with the film still strained.", "shortest_distance_across_A": "The shortest distance between an atom of the substrate and one of the film.", "interface_dipole_eV": "How far joining raises the film's levels against the substrate's, from where a common vacuum level puts them."}, "search": ["the learned potential PET-MAD, with D3's dispersion, relaxed 32 placings, and has a work of separation of 2.00 J/m² for this one", "ZnAs ends, before relaxing and in one cell of its face, in Zn₂, As₂ at 0.3 Å, As₂ at 1.4 Å, Zn₂ at 1.7 Å", "Sc₃InN ends, before relaxing and in one cell of its face, in Sc, ScInN at 1.6 Å (the cut goes through a plane of Sc₂, and leaves it partly filled, with Sc)"], "other_endings": [], "bonding": "shortest distance across 2.11 Å (N–Zn, the film's atom first); contacts within 1.17 times their covalent radii and 0.7 Å of both atoms' shortest: N–Zn 1.2 per nm² at 2.11 Å, In–Zn 2.3 per nm² at 2.61–2.89 Å, Sc–Zn 9.4 per nm² at 2.64–3.20 Å, Sc–As 16.4 per nm² at 2.66–3.36 Å, In–As 2.3 per nm² at 2.73–2.92 Å", "structure": {"cell_A": [[0.0, 7.531, 0.0], [-11.322, 0.0, 0.0], [0.0, 0.0, 50.4]], "symbols": "Zn Zn As As As As Zn Zn Zn Zn As As As As Zn Zn Zn Zn As As As As Zn Zn Zn Zn As As As As Zn Zn Zn Zn As As As As Zn Zn Zn Zn As As As As Zn Zn Zn Zn As As As As Zn Zn Zn Zn As As As As Zn Zn Zn Zn As As As As Zn Zn Zn Zn As As As As Zn Zn Zn Zn As As As As Zn Zn Zn Zn As As As As Zn Zn Zn Zn As As As As Zn Zn Zn Zn As As As As Zn Zn Sc Sc In N Sc Sc Sc In N Sc Sc Sc In N Sc Sc Sc In N Sc Sc Sc In N Sc Sc Sc In N Sc Sc Sc In N Sc Sc Sc In N Sc Sc Sc In N Sc Sc Sc In N Sc Sc Sc In N Sc Sc Sc In N Sc", "substrate_atoms": 112, "positions_from_the_learned_potential_A": [[-5.25, 6.59, 7.72], [-2.42, 4.71, 7.73], [-3.63, 0.74, 7.04], [-0.8, 3.02, 7.04], [-2.04, 6.97, 8.38], [-4.87, 4.32, 8.38], [-0.06, 1.32, 8.68], [-2.89, 2.43, 8.68], [-3.01, 6.54, 10.61], [-0.18, 4.75, 10.61], [-4.87, 0.77, 10.92], [-2.04, 3.0, 10.92], [-0.78, 6.77, 11.96], [-3.61, 4.53, 11.96], [-2.61, 1.0, 12.26], [-5.44, 2.76, 12.26], [-5.44, 6.53, 14.2], [-2.61, 4.77, 14.2], [-3.61, 0.76, 14.5], [-0.78, 3.0, 14.5], [-2.05, 6.77, 15.57], [-4.88, 4.53, 15.57], [-0.22, 1.0, 15.87], [-3.05, 2.76, 15.87], [-3.05, 6.53, 17.81], [-0.22, 4.77, 17.81], [-4.88, 0.76, 18.11], [-2.05, 3.0, 18.11], [-0.78, 6.77, 19.18], [-3.61, 4.53, 19.18], [-2.61, 1.0, 19.48], [-5.44, 2.76, 19.48], [-5.44, 6.53, 21.41], [-2.61, 4.77, 21.41], [-3.61, 0.76, 21.72], [-0.78, 3.0, 21.72], [-2.05, 6.77, 22.78], [-4.88, 4.53, 22.78], [-0.22, 1.0, 23.09], [-3.05, 2.76, 23.09], [-3.05, 6.53, 25.02], [-0.22, 4.77, 25.02], [-4.88, 0.76, 25.32], [-2.05, 3.0, 25.32], [-0.8, 6.78, 26.32], [-3.65, 4.53, 26.34], [-2.7, 1.02, 26.68], [-5.47, 2.75, 26.66], [-5.66, 6.79, 28.66], [-2.7, 4.76, 28.52], [-3.58, 0.55, 28.96], [-1.03, 3.05, 29.09], [-1.64, 6.64, 29.8], [-4.55, 4.14, 30.09], [-0.41, 0.8, 28.28], [-2.97, 2.29, 30.57], [-10.91, 6.59, 7.72], [-8.08, 4.71, 7.73], [-9.29, 0.74, 7.04], [-6.46, 3.02, 7.04], [-7.71, 6.97, 8.38], [-10.53, 4.32, 8.38], [-5.72, 1.32, 8.68], [-8.55, 2.43, 8.68], [-8.67, 6.54, 10.61], [-5.85, 4.75, 10.61], [-10.53, 0.77, 10.92], [-7.7, 3.0, 10.92], [-6.44, 6.77, 11.96], [-9.27, 4.53, 11.96], [-8.27, 1.0, 12.26], [-11.1, 2.76, 12.26], [-11.1, 6.53, 14.2], [-8.27, 4.77, 14.2], [-9.27, 0.76, 14.5], [-6.44, 3.0, 14.5], [-7.71, 6.77, 15.57], [-10.54, 4.53, 15.57], [-5.88, 1.0, 15.87], [-8.71, 2.76, 15.87], [-8.71, 6.53, 17.81], [-5.88, 4.77, 17.81], [-10.54, 0.76, 18.11], [-7.71, 3.0, 18.11], [-6.44, 6.77, 19.18], [-9.27, 4.53, 19.18], [-8.27, 1.0, 19.48], [-11.1, 2.76, 19.48], [-11.1, 6.53, 21.41], [-8.27, 4.77, 21.41], [-9.27, 0.76, 21.72], [-6.44, 3.0, 21.72], [-7.71, 6.77, 22.78], [-10.54, 4.53, 22.78], [-5.88, 1.0, 23.09], [-8.71, 2.76, 23.09], [-8.71, 6.53, 25.02], [-5.88, 4.77, 25.02], [-10.54, 0.76, 25.32], [-7.71, 3.0, 25.32], [-6.48, 6.78, 26.39], [-9.27, 4.54, 26.46], [-8.29, 1.03, 26.74], [-11.12, 2.8, 26.7], [-10.58, 6.06, 28.26], [-8.24, 4.64, 28.74], [-9.34, 0.59, 28.99], [-6.29, 2.77, 29.02], [-7.24, 6.7, 30.52], [-10.8, 4.57, 30.22], [-5.67, 1.29, 31.15], [-9.16, 2.7, 30.2], [-5.61, 1.33, 43.36], [-6.43, 6.13, 42.19], [-8.26, 1.12, 42.03], [-4.65, 0.02, 42.09], [-7.34, 3.63, 40.73], [-5.49, 1.14, 40.43], [-8.37, 1.23, 38.97], [-6.48, 6.2, 38.99], [-6.48, 2.47, 38.98], [-5.55, 1.22, 37.42], [-7.44, 3.73, 37.42], [-6.5, 6.24, 35.92], [-8.39, 1.16, 35.82], [-4.59, 7.51, 35.9], [-7.4, 3.6, 34.34], [-5.47, 1.16, 34.18], [-8.41, 0.94, 32.33], [-6.34, 6.15, 33.06], [-6.43, 2.5, 32.74], [-7.12, 3.98, 31.31], [-1.84, 3.84, 43.36], [-2.65, 1.11, 42.19], [-4.49, 3.63, 42.03], [-0.88, 2.53, 42.09], [-3.57, 6.14, 40.73], [-1.71, 3.65, 40.43], [-4.6, 3.74, 38.97], [-2.71, 1.18, 38.99], [-2.71, 4.98, 38.98], [-1.78, 3.73, 37.42], [-3.67, 6.24, 37.42], [-2.72, 1.25, 35.9], [-4.6, 3.72, 35.88], [-0.8, 2.46, 35.86], [-3.55, 6.22, 34.4], [-1.65, 3.7, 34.2], [-4.39, 3.68, 32.76], [-2.62, 1.16, 32.91], [-2.72, 5.05, 32.87], [-3.91, 6.47, 31.28], [-9.39, 6.35, 43.36], [-10.2, 3.62, 42.19], [-0.71, 6.14, 42.03], [-8.43, 5.04, 42.09], [-11.11, 1.12, 40.73], [-9.26, 6.16, 40.43], [-0.82, 6.25, 38.97], [-10.25, 3.69, 38.99], [-10.25, 7.49, 38.98], [-9.33, 6.24, 37.42], [-11.21, 1.22, 37.42], [-10.25, 3.71, 35.88], [-0.8, 6.2, 35.86], [-8.38, 4.95, 35.86], [-11.18, 1.1, 34.29], [-9.3, 6.15, 34.15], [-0.82, 6.03, 32.43], [-10.1, 3.53, 32.84], [-10.37, 7.45, 32.69], [-0.05, 1.15, 31.14]], "relaxed_positions_A": [[-5.25, 6.59, 7.72], [-2.42, 4.71, 7.73], [-3.63, 0.74, 7.04], [-0.8, 3.02, 7.04], [-2.04, 6.97, 8.38], [-4.87, 4.32, 8.38], [-0.06, 1.32, 8.68], [-2.89, 2.43, 8.68], [-3.01, 6.54, 10.61], [-0.18, 4.75, 10.61], [-4.87, 0.77, 10.92], [-2.04, 3.0, 10.92], [-0.78, 6.77, 11.96], [-3.61, 4.53, 11.96], [-2.61, 1.0, 12.26], [-5.44, 2.76, 12.26], [-5.44, 6.53, 14.2], [-2.61, 4.77, 14.2], [-3.61, 0.76, 14.5], [-0.78, 3.0, 14.5], [-2.05, 6.77, 15.57], [-4.88, 4.53, 15.57], [-0.22, 1.0, 15.87], [-3.05, 2.76, 15.87], [-3.05, 6.53, 17.81], [-0.22, 4.77, 17.81], [-4.88, 0.76, 18.11], [-2.05, 3.0, 18.11], [-0.78, 6.77, 19.18], [-3.61, 4.53, 19.18], [-2.61, 1.0, 19.48], [-5.44, 2.76, 19.48], [-5.44, 6.53, 21.41], [-2.61, 4.77, 21.41], [-3.61, 0.76, 21.72], [-0.78, 3.0, 21.72], [-2.05, 6.77, 22.78], [-4.88, 4.53, 22.78], [-0.22, 1.0, 23.09], [-3.05, 2.76, 23.09], [-3.05, 6.53, 25.02], [-0.22, 4.77, 25.02], [-4.88, 0.76, 25.32], [-2.05, 3.0, 25.32], [-0.8, 6.79, 26.34], [-3.66, 4.54, 26.31], [-2.68, 1.0, 26.67], [-5.46, 2.76, 26.69], [-5.72, 6.85, 28.74], [-2.75, 4.81, 28.51], [-3.57, 0.48, 28.91], [-1.15, 3.0, 28.97], [-1.61, 6.57, 29.82], [-4.45, 4.07, 30.12], [-0.42, 0.75, 28.38], [-3.05, 2.12, 30.62], [-10.91, 6.59, 7.72], [-8.08, 4.71, 7.73], [-9.29, 0.74, 7.04], [-6.46, 3.02, 7.04], [-7.71, 6.97, 8.38], [-10.53, 4.32, 8.38], [-5.72, 1.32, 8.68], [-8.55, 2.43, 8.68], [-8.67, 6.54, 10.61], [-5.85, 4.75, 10.61], [-10.53, 0.77, 10.92], [-7.7, 3.0, 10.92], [-6.44, 6.77, 11.96], [-9.27, 4.53, 11.96], [-8.27, 1.0, 12.26], [-11.1, 2.76, 12.26], [-11.1, 6.53, 14.2], [-8.27, 4.77, 14.2], [-9.27, 0.76, 14.5], [-6.44, 3.0, 14.5], [-7.71, 6.77, 15.57], [-10.54, 4.53, 15.57], [-5.88, 1.0, 15.87], [-8.71, 2.76, 15.87], [-8.71, 6.53, 17.81], [-5.88, 4.77, 17.81], [-10.54, 0.76, 18.11], [-7.71, 3.0, 18.11], [-6.44, 6.77, 19.18], [-9.27, 4.53, 19.18], [-8.27, 1.0, 19.48], [-11.1, 2.76, 19.48], [-11.1, 6.53, 21.41], [-8.27, 4.77, 21.41], [-9.27, 0.76, 21.72], [-6.44, 3.0, 21.72], [-7.71, 6.77, 22.78], [-10.54, 4.53, 22.78], [-5.88, 1.0, 23.09], [-8.71, 2.76, 23.09], [-8.71, 6.53, 25.02], [-5.88, 4.77, 25.02], [-10.54, 0.76, 25.32], [-7.71, 3.0, 25.32], [-6.48, 6.79, 26.42], [-9.29, 4.54, 26.48], [-8.32, 1.04, 26.77], [-11.08, 2.79, 26.76], [-10.56, 6.02, 28.38], [-8.33, 4.53, 28.83], [-9.35, 0.61, 28.97], [-6.24, 2.83, 29.02], [-7.29, 6.68, 30.6], [-10.9, 4.38, 30.23], [-5.68, 1.21, 31.27], [-9.13, 2.65, 30.34], [-5.57, 1.31, 43.41], [-6.39, 6.11, 42.24], [-8.22, 1.1, 42.08], [-4.61, 0.0, 42.14], [-7.3, 3.61, 40.78], [-5.45, 1.12, 40.48], [-8.33, 1.21, 39.02], [-6.44, 6.18, 39.04], [-6.44, 2.45, 39.03], [-5.51, 1.2, 37.47], [-7.4, 3.71, 37.47], [-6.47, 6.22, 35.95], [-8.35, 1.16, 35.88], [-4.55, 7.48, 35.94], [-7.36, 3.61, 34.38], [-5.44, 1.15, 34.26], [-8.37, 1.05, 32.51], [-6.31, 6.13, 33.08], [-6.46, 2.44, 32.8], [-7.04, 3.95, 31.3], [-1.8, 3.82, 43.41], [-2.61, 1.09, 42.24], [-4.45, 3.61, 42.08], [-0.84, 2.51, 42.14], [-3.52, 6.12, 40.78], [-1.67, 3.63, 40.48], [-4.56, 3.72, 39.02], [-2.67, 1.16, 39.04], [-2.66, 4.96, 39.03], [-1.74, 3.71, 37.47], [-3.62, 6.22, 37.47], [-2.67, 1.23, 35.93], [-4.57, 3.7, 35.93], [-0.76, 2.44, 35.91], [-3.53, 6.2, 34.42], [-1.64, 3.69, 34.26], [-4.35, 3.66, 32.77], [-2.55, 1.14, 32.99], [-2.7, 5.03, 32.9], [-3.9, 6.48, 31.31], [-9.34, 6.33, 43.41], [-10.16, 3.6, 42.24], [-0.67, 6.12, 42.08], [-8.39, 5.02, 42.14], [-11.07, 1.1, 40.78], [-9.22, 6.14, 40.48], [-0.78, 6.23, 39.02], [-10.21, 3.67, 39.04], [-10.21, 7.47, 39.03], [-9.29, 6.22, 37.47], [-11.17, 1.2, 37.47], [-10.21, 3.7, 35.91], [-0.77, 6.2, 35.91], [-8.34, 4.95, 35.9], [-11.14, 1.11, 34.34], [-9.27, 6.15, 34.18], [-0.8, 6.03, 32.48], [-10.08, 3.57, 32.9], [-10.35, 7.47, 32.73], [-0.04, 1.2, 31.22]], "largest_force_eV_per_A": 0.043}, "notes_on_the_results": {"warnings": ["The joined cell has rearranged, moving an atom of Zn in ZnAs by 2.0 Å, and another search could end elsewhere.", "The comparison with measurements had no search of the whole zone, and took every spin–orbit shift from r²SCAN, so it doesn't test how the edges of ZnAs are found here."]}, "run_times": ["structure search with the learned potential PET-MAD and D3 (172 atoms): 431 s on 16 vCPUs (AMD EPYC).", "r²SCAN+rVV10 potentials and edges of a bulk crystal in our DFT code (16 atoms): 7 s on 16 vCPUs (AMD EPYC).", "HSE06 band edges of a bulk crystal in our DFT code (16 atoms): 13 s on 16 vCPUs (AMD EPYC).", "r²SCAN+rVV10 relaxation of a slab in our DFT code, 3 runs (60 to 172 atoms): 69 to 594 s each on 16 vCPUs (AMD EPYC).", "r²SCAN+rVV10 single point of a slab in our DFT code (172 atoms): 726 s on 60 vCPUs (Intel Xeon).", "r²SCAN+rVV10 single point of a slab in our DFT code, 2 runs (60 to 112 atoms): 102 to 421 s each on 16 vCPUs (Intel Xeon).", "HSE06 band edges of ZnAs, at listed points and over the zone, in our DFT code (16 atoms): 15 s on 16 vCPUs (AMD EPYC)."]}